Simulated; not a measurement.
{"step": "CH3CH2CH2* → CH3CHCH2* + H*", "face": "C54-TiSi₂(131)", "method": "r²SCAN+rVV10 single points in two plane-wave PAW programs, our DFT code and VASP 6.6.1 (at 600 eV, mostly on its GW or hard potentials, with real-space projectors and from a rough start in RPBE), on a saddle and the minima on its two sides, as rev-vdW-DF2 made them from a learned potential's path. They share the slab of 72 atoms, the k-mesh and the smearing. Both values are without spin, so that they can be compared. rev-vdW-DF2 found no moment at the saddle, though r²SCAN may have a lower, magnetic state. The minima needn't be the lowest states of the reactants and products, and a star marks what is adsorbed. This tests the programs, and says nothing of the functional's own error.", "bonded": {"before": "C to 1 Ti (×2); H to 1 Ti", "top": "C to 1 Ti (×2); H to 1 Ti", "after": "C to 1 Ti (×2); H to 2 Ti"}, "top_above_the_minimum_before_it_eV": {"our DFT code": 0.389, "VASP": 0.39, "difference": "0.001 eV, 0.3% of their mean size"}, "top_above_the_minimum_after_it_eV": {"our DFT code": 0.152, "VASP": 0.149, "difference": "0.003 eV, 2.0% of their mean size"}, "run_times": ["r²SCAN+rVV10 single point on a slab in our DFT code, with a search for lower electronic states, 3 runs (82 atoms): 115 to 200 s each on 16 vCPUs (AMD EPYC, Intel Xeon)."]}